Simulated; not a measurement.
{"title": "Ordered monolayers of R–SO₃H (R = phenyl) on bare monoclinic ZrO₂(001)", "method": "Plane-wave PAW DFT in VASP 6.6.1, at 0 K with no vibrations. rev-vdW-DF2 relaxed the structures, and r²SCAN+rVV10, optB88-vdW and BEEF-vdW are single points on those. The three vdW-DFs use VASP's recommended PAW datasets at 500 eV, and r²SCAN+rVV10 harder ones at 600 eV. The single points have real-space projectors, a dipole correction and on a metal a finer mesh of k-points than the relaxations. Smearing is Gaussian, of 0.15 eV on a metal and otherwise 0.03, and energies are extrapolated to none. At each density, rigid molecules with extended chains were packed from random starts, the learned potential PET-MAD-S with D3 relaxed and varied the best of those, and DFT relaxed the lowest few. The free molecule is the lowest of up to four conformers, with its chain extended. A second search on the potential began from the lowest arrangements of the heads and their protons that it had found with ethyl tails.", "known_errors": "This kind of calculation missed our marks against measured monolayers, each of which was compared at its measured density, or else at the one with the lowest energy per molecule. For 33 layers the change of work function was off by 0.5 to 0.6 eV (69 to 87%, by the functional), mostly too negative, which is about as poor as guessing one value. Only 8 of those were measured from a clean face, and there rev-vdW-DF2 was off by 0.4 eV (56%). The tilts of 22 were off by 23° (109%), mostly too large. The thicknesses of 13 were off by 18%, and the densities of 18 by 19%, both mostly too small. The energies are unchecked. A second, harder search of 55 random layers found a packing over 0.1 eV lower for 3 of them, by up to 0.3 eV (16%). It moved their changes of work function, which depend strongly on the packing, by about 0.14 eV (12%) on average, and by up to 1.6 eV. Finer k-points moved 16 layers' energies by at most 0.02 eV (0.3% on average). The layer is a perfect crystal with at most three molecules in its cell, on a flat face. So small a cell can space the heads unevenly, which overstates a layer's crowding. A real layer has disordered chains, domains and pinholes, and may rebuild the face, as thiolates do on Cu, Ag and Au by binding adatoms. The search started from the stated form of the head, with acidic protons free to move, so another form may be lower. No barrier to forming the layer, or to its falling apart, was calculated. The energies leave out the entropy that a gas loses on binding, and any solvent, so they don't by themselves say which density forms. ", "face": {"name": "bare monoclinic ZrO₂(001)", "made": "The slab was cut from the bulk crystal, with 4 trilayers, of which the lowest is held. Its back is bare and relaxed. It keeps the lattice constants of r²SCAN+rVV10, and was relaxed again in each layer's own cell.", "reference": "In some cells the clean face takes another form, which in rev-vdW-DF2 lowers its energy by 0.14 eV per nm², and changes its work function by +0.34 eV. The energies and changes of work function all count from that form, whose gain per area and vacuum level are from runs in one such cell."}, "molecule": {"formula": "C₆H₆O₃S", "smiles": "OS(=O)(=O)c1ccccc1", "R": "phenyl"}, "equation": "R–SO₃H → RSO₃* + H*", "notation": "* marks what is on the face, and a negative energy is downhill from the clean face and the gas. The H* is on one of the face's anions. A tilt is from the face's normal, and the thickness runs from the clean face's highest atom to each molecule's highest, both other than H, and is averaged over the cell's molecules. The change of work function is that of the vacuum level over the face, against that under the slab. It leaves out band bending.", "layers": [{"molecules_per_nm²": 3.73, "area_per_molecule_Å²": 26.8, "molecules_in_the_cell": 1, "k_points": "3×3", "energy_of_the_equation_per_molecule_eV": {"rev-vdW-DF2": -2.73, "r²SCAN+rVV10": -3.04, "optB88-vdW": -3.05, "BEEF-vdW": -2.17}, "energy_per_area_in_rev-vdW-DF2_eV_per_nm²": -10.2, "change_of_work_function_eV": {"rev-vdW-DF2": -2.4, "r²SCAN+rVV10": -2.43, "optB88-vdW": -2.41, "BEEF-vdW": -2.3}, "tilt_of_each_tail_degrees": [42], "thickness_Å": 5.4, "each_molecule's_bonds_to_the_face_Å": ["O–Zr 2.20, O–Zr 2.51"], "packings_relaxed_with_the_potential": 229, "DFT's_other_packings_above_it_eV_per_molecule": [0.01, 0.04], "notes_on_the_results": {"doubts": ["One of the face's O has moved by 0.8 Å under the layer, and the values include that change of the face."]}}, {"molecules_per_nm²": 2.48, "area_per_molecule_Å²": 40.2, "molecules_in_the_cell": 2, "k_points": "2×3", "energy_of_the_equation_per_molecule_eV": {"rev-vdW-DF2": -2.91, "r²SCAN+rVV10": -3.24, "optB88-vdW": -3.22, "BEEF-vdW": -2.39}, "energy_per_area_in_rev-vdW-DF2_eV_per_nm²": -7.2, "change_of_work_function_eV": {"rev-vdW-DF2": -1.29, "r²SCAN+rVV10": -1.29, "optB88-vdW": -1.3, "BEEF-vdW": -1.24}, "tilt_of_each_tail_degrees": [58, 49], "thickness_Å": 4.3, "each_molecule's_bonds_to_the_face_Å": ["O–Zr 2.38, O–Zr 2.40, O–Zr 2.49", "O–Zr 2.17, O–Zr 2.36"], "packings_relaxed_with_the_potential": 422, "DFT's_other_packings_above_it_eV_per_molecule": [0.03, 0.1], "notes_on_the_results": {"doubts": ["One of the face's O has moved by 2.0 Å under the layer, and the values include that change of the face."]}}], "between_the_densities": {"molecules_per_nm²_with_the_lowest_energy_per_molecule": {"rev-vdW-DF2": 2.48, "r²SCAN+rVV10": 2.48, "optB88-vdW": 2.48, "BEEF-vdW": 2.48}, "one_density_is_within_0.05_eV_of_the_lowest_in_every_method": true, "energy_of_each_added_molecule_eV": {"from 2.48 to 3.73 per nm²": {"rev-vdW-DF2": -2.4, "r²SCAN+rVV10": -2.6, "optB88-vdW": -2.7, "BEEF-vdW": -1.7}}, "note": "An added molecule's energy is a small difference between two layers, which magnifies their errors several times."}, "structure_of_one_layer": {"molecules_per_nm²": 3.73, "cell_Å": [[5.128, 0.0, 0.0], [0.0, 5.232, 0.0], [0.0, 0.0, 36.0]], "atoms_Å": ["O 4.07 3.73 1.00 held", "O 1.31 1.07 1.24 held", "Zr 2.83 5.00 1.90 held", "Zr 0.12 2.43 2.08 held", "O 1.55 3.73 2.69 held", "O 3.70 1.30 2.99 held", "O 3.98 3.99 3.59", "O 0.90 1.62 4.04", "Zr 2.52 2.83 4.50", "Zr 4.81 0.20 4.85", "O 1.32 4.25 5.28", "O 3.24 1.31 5.79", "O 3.68 3.87 6.20", "O 0.43 0.87 6.79", "Zr 2.13 4.97 7.17", "Zr 4.37 2.38 7.51", "O 1.02 3.42 7.83", "O 2.87 1.22 8.49", "O 3.34 3.90 8.90", "O 0.03 1.77 9.44", "Zr 1.65 2.85 9.85", "Zr 4.13 0.16 10.09", "O 0.85 4.61 10.25", "O 2.84 1.54 11.08", "O 5.80 2.75 12.16", "S 4.64 3.34 12.85", "O 3.85 4.27 11.96", "O 3.75 2.35 13.45", "C 5.21 4.35 14.19", "C 4.50 4.32 15.39", "C 4.89 5.16 16.43", "C 5.98 6.02 16.26", "C 6.68 6.04 15.05", "C 6.30 5.20 14.00", "H 3.65 3.64 15.50", "H 4.34 5.14 17.37", "H 6.28 6.69 17.07", "H 7.53 6.71 14.91", "H 6.84 5.20 13.05", "H 2.92 1.71 12.05"]}, "run_times": ["rev-vdW-DF2 relaxation of a molecule in VASP, with the learned potential PET-MAD-S choosing the steps (16 atoms): 421 s on 32 vCPUs (Intel Xeon).", "single points of a molecule in VASP, in rev-vdW-DF2, optB88-vdW, BEEF-vdW (16 atoms): 269 s on 32 vCPUs (AMD EPYC).", "single points of a molecule in VASP, in r²SCAN+rVV10 (16 atoms): 225 s on 32 vCPUs (AMD EPYC).", "search over packings with the learned potential PET-MAD-S and D3, 6 runs (36 to 40 atoms): 143 to 233 s each on 16 vCPUs (AMD EPYC, Intel Xeon).", "rev-vdW-DF2 relaxation in VASP, with the learned potential PET-MAD-S choosing the steps, 5 runs (24 to 40 atoms): 270 to 387 s each on 16 vCPUs (AMD EPYC).", "single points in VASP, in rev-vdW-DF2, optB88-vdW, BEEF-vdW, 2 runs (24 to 40 atoms): 345 to 408 s each on 16 vCPUs (AMD EPYC).", "single points in VASP, in r²SCAN+rVV10, 4 runs (24 to 104 atoms): 184 to 1,793 s each on 32 vCPUs (AMD EPYC).", "single points in VASP, in rev-vdW-DF2, with spin (40 atoms): 291 s on 16 vCPUs (AMD EPYC).", "search over packings with the learned potential PET-MAD-S and D3, 6 runs (96 to 104 atoms): 539 to 1,517 s each on 32 vCPUs (AMD EPYC, Intel Xeon).", "rev-vdW-DF2 relaxation in VASP, with the learned potential PET-MAD-S choosing the steps, 5 runs (72 to 104 atoms): 754 to 1,441 s each on 32 vCPUs (AMD EPYC, Intel Xeon).", "single points in VASP, in rev-vdW-DF2, optB88-vdW, BEEF-vdW, 2 runs (72 to 104 atoms): 792 to 1,042 s each on 32 vCPUs (AMD EPYC).", "single points in VASP, in rev-vdW-DF2, with spin (104 atoms): 958 s on 32 vCPUs (AMD EPYC)."]}